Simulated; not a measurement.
{"formula": "UH2Te", "space_group": "Pmmn", "property": "Bader charges", "method": {"name": "r²SCAN, with Bader's analysis of the density", "program": "our DFT code", "known_error": "In our tests on over 100 crystals, our DFT code's and VASP's mean charges of an element differed by 0.01 e in the median, and by about 0.3 e at most, in perchlorates, where our DFT code's match a calculation with all the electrons."}, "notes": ["A Bader charge is not an oxidation state: in a salt it's usually smaller, and in an alloy it also counts how the atoms share the space.", "Our own script averages the atoms' charges, and gives any maximum of the density on a bond between two like atoms of a non-metal or metalloid to those atoms.", "The values leave out spin–orbit coupling.", "The remaining notes are on the crystal's structure and ground state.", "A partly filled 5f shell has several states in r²SCAN, and a calculation can end in one that is up to 0.1 eV per atom above the lowest, with another gap and another ranking of the magnetic orders.", "The ground state's moments on uranium are the spins alone, without the orbital moments that spin–orbit coupling brings. The real moments on uranium, and their order, may be quite different, or they may vanish.", "r²SCAN puts the filled 5f levels of uranium too high and the empty ones too low, so the real gap may be much wider than r²SCAN's.", "r²SCAN can choose the wrong magnetic order, or give one to a crystal that really has none."], "caution": "The crystal's structure or ground state is in some doubt; see the notes after the results.", "values": {"mean_charges_e": {"U": 1.88, "H": -0.55, "Te": -0.79}, "mean_basin_volumes_Å3": {"U": 19.2, "H": 5.8, "Te": 30.5}}, "structure": {"origin_choice": 2, "cell": {"a": 3.858, "b": 6.008, "c": 5.294}, "sites": [["U", "2a", 0.25, 0.25, 0.1256], ["H", "4e", 0.25, 0.5556, 0.894], ["Te", "2b", 0.25, 0.75, 0.3788]], "relaxed_in": "r²SCAN", "starting_structure": "a guess, made by putting other elements into another crystal's structure, and relaxing or resizing it with learned potentials"}, "ground_state": {"method": "r²SCAN", "program": "our DFT code", "energy_above_hull_meV_per_atom": 21, "magnetic_order": "antiferromagnetic"}, "notes_on_the_results": {"notes": ["The remaining notes are on the crystal's structure and ground state.", "In its magnetic order, a distortion shifts atoms by up to 0.04 Å, which is averaged out in the structure that is given."]}, "run_times": {"this_property": ["Our DFT code, r²SCAN single point with Bader charges (32 atoms, 192 k-points, spin-polarised): 4.5 min on 16 vCPUs (Intel Xeon)."]}}